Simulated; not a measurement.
{"material": "P-3m1 La₂O₂S(0001) on P-3m1 Pd₃P₂S₈(0001)", "family": "junctions of semiconductors and insulators", "design": {"substrate": "Pd3P2S8", "film": "La2O2S", "fit": 1}, "method": "One abrupt interface between two stoichiometric slabs in vacuum, at 0 K, with the film strained to the substrate. Indices are on the axes of each space group's standard setting. Each crystal was relaxed beforehand in r²SCAN+rVV10 in VASP. The learned potential PET-MAD ranked its faces and endings, and with D3 chose the arrangement, and but for magnetic metals and some other magnets set the film's thinning and inner displacements and each slab's far face, which DFT holds as they are. r²SCAN+rVV10 in our DFT code (PAW, 480 eV, dipole correction) relaxed up to 6 Å on each side of the interface, and the same atoms of each slab alone, for up to three pairs of endings. The values are those of the pair with the highest work of separation less the cost of its two cuts, which is the potential's less what the bare slabs gain in DFT. Band edges are those of the unstrained bulk crystals in HSE06, plus any spin–orbit shift from r²SCAN in VASP, lined up by the atoms' potentials in each slab's middle, and followed to the interface along any field there.", "check_against_measurements": {"summary": "The valence offsets were compared with published measurements on 103 pairs, whatever face was measured, and the conduction offsets on 40, many of them derived from measured gaps. They were 0.91 and 0.93 eV off (root mean square). Half of the valence offsets were within 0.38 eV, but 19 missed by over 1 eV, and the worst by 3.9 eV. Sorted afterwards, those with a face that is said to be made neutral by a partly filled plane, or with a warning of a field, did no better than predicting no change, and those with a gap of over 6 eV were about 1.2 eV off. The work and the dipole are unchecked. About a fifth of the library was added after this comparison: most of its magnets, ordered alloys and semimetals, every crystal of over 24 atoms, and those with Pr, Nd or a noble gas.", "properties": {"valence offset": {"bar": "missed, with a mean error in a change of 0.92 eV, against a bar of 0.35 and 1.76 for predicting no change", "least_change_taken_as_resolved": "0.95 eV"}, "conduction offset": {"bar": "missed, with a mean error in a change of 0.70 eV, against a bar of 0.35 and 1.42 for predicting no change", "least_change_taken_as_resolved": "0.95 eV"}}}, "warnings": ["Nothing tests how far the two crystals would react in time, or whether this interface could be grown. Other faces, endings or oxygen contents can give very different values."], "substrate": {"formula": "Pd3P2S8", "space_group": "P-3m1", "lattice_lengths_A": [6.863, 6.863, 7.261], "face": "(0001)", "cells_in_the_ending": 1, "outer_planes_before_relaxing": "S, P at 1.9 Å, S₃ at 3.0 Å", "on_the_relaxed_bare_face": "each element's outermost atom lies at a depth of 0.0 Å for S, 1.9 Å for P and 4.3 Å for Pd", "hse06_gap_eV": 2.52, "r2scan_rvv10_gap_without_spin_orbit_coupling_eV": 1.69, "spin_orbit_coupling_included": true, "bare_ionisation_energy_eV": 7.01, "bare_electron_affinity_eV": 4.49}, "film": {"formula": "La2O2S", "space_group": "P-3m1", "lattice_lengths_A": [4.042, 4.042, 6.931], "face": "(0001)", "cells_in_the_ending": 1, "outer_planes_before_relaxing": "O, La at 0.6 Å, S at 2.6 Å", "on_the_relaxed_bare_face": "each element's outermost atom lies at a depth of 0.0 Å for O, 0.6 Å for La and 2.6 Å for S", "note": "The lattice lengths are the unstrained crystal's, and the bare levels the strained film's.", "hse06_gap_eV": 4.08, "r2scan_rvv10_gap_without_spin_orbit_coupling_eV": 3.34, "spin_orbit_coupling_included": true, "bare_ionisation_energy_eV": 5.67, "bare_electron_affinity_eV": 1.59}, "fit": "3 cells of La₂O₂S(0001) on 1 of Pd₃P₂S₈(0001), with [01-10] along [11-20], in 40.8 Å² and 84 atoms; the film is strained by −2.0% and −2.0% in the plane and +1.8% along its normal", "values": {"valence_offset_eV": 1.47, "conduction_offset_eV": 3.03, "work_of_separation_J_per_m2": 0.13, "shortest_distance_across_A": 3.19, "interface_dipole_eV": 0.13, "alignment": "staggered (type II), with the lower conduction edge in Pd₃P₂S₈ and the higher valence edge in La₂O₂S"}, "standard_errors": {}, "definitions": {"valence_offset_eV": "The film's valence edge less the substrate's.", "conduction_offset_eV": "The film's conduction edge less the substrate's.", "work_of_separation_J_per_m2": "The energy to part the interface into two relaxed slabs, with the film still strained.", "shortest_distance_across_A": "The shortest distance between an atom of the substrate and one of the film.", "interface_dipole_eV": "How far joining raises the film's levels against the substrate's, from where a common vacuum level puts them."}, "search": ["the learned potential PET-MAD, with D3's dispersion, relaxed 32 placings, and has a work of separation of 0.33 J/m² for this one", "Pd₃P₂S₈ ends, before relaxing and in one cell of its face, in S, P at 1.9 Å, S₃ at 3.0 Å", "La₂O₂S ends, before relaxing and in one cell of its face, in O, La at 0.6 Å, S at 2.6 Å"], "other_endings": [], "bonding": "shortest distance across 3.19 Å (O–S, the film's atom first); contacts within 1.17 times their covalent radii and 0.7 Å of both atoms' shortest: La–S 7.4 per nm² at 3.60–3.62 Å", "structure": {"cell_A": [[6.863, 0.0, 0.0], [-3.432, 5.944, 0.0], [0.0, 0.0, 57.6]], "symbols": "S P S S S Pd Pd Pd S S S P S S P S S S Pd Pd Pd S S S P S S P S S S Pd Pd Pd S S S P S O La S La O O La S La O O La S La O O La S La O O La S La O O La S La O O La S La O O La S La O O La S La O", "substrate_atoms": 39, "positions_from_the_learned_potential_A": [[3.43, 1.98, 6.55], [3.43, 1.99, 8.44], [3.43, 3.82, 9.51], [1.84, 1.07, 9.51], [5.02, 1.07, 9.51], [-1.71, 2.98, 10.87], [1.71, 2.98, 10.86], [3.43, 0.0, 10.87], [0.0, 2.13, 12.22], [1.58, 4.88, 12.22], [-1.59, 4.88, 12.22], [-0.0, 3.96, 13.28], [3.43, 1.98, 13.8], [-0.0, 3.96, 15.19], [3.43, 1.98, 15.71], [3.43, 3.81, 16.76], [1.85, 1.07, 16.76], [5.02, 1.07, 16.76], [5.15, 2.97, 18.13], [1.72, 2.97, 18.13], [3.43, 0.0, 18.13], [-0.0, 2.13, 19.49], [1.59, 4.88, 19.49], [-1.59, 4.88, 19.49], [-0.0, 3.96, 20.54], [3.43, 1.98, 21.07], [-0.0, 3.96, 22.45], [3.43, 1.98, 22.97], [3.43, 3.81, 24.05], [1.84, 1.07, 24.05], [5.01, 1.06, 24.05], [5.13, 2.96, 25.4], [1.73, 2.97, 25.4], [3.43, 0.01, 25.4], [0.0, 2.11, 26.76], [1.6, 4.89, 26.75], [-1.61, 4.88, 26.76], [-0.0, 3.96, 27.74], [0.0, 3.96, 29.68], [2.27, 0.01, 51.05], [1.12, 1.99, 50.45], [3.41, 1.99, 48.46], [2.26, 0.01, 46.48], [1.13, 2.0, 45.83], [2.27, 0.01, 44.02], [1.13, 1.99, 43.37], [3.41, 1.99, 41.39], [2.27, 0.01, 39.42], [1.13, 2.0, 38.77], [2.27, 0.01, 36.97], [1.13, 1.99, 36.28], [3.41, 2.0, 34.36], [2.28, 0.0, 32.31], [1.16, 1.92, 31.82], [5.7, 1.99, 51.05], [4.55, 3.97, 50.45], [-0.02, 3.98, 48.46], [5.7, 1.99, 46.48], [4.56, 3.98, 45.83], [5.7, 1.99, 44.02], [4.56, 3.97, 43.37], [-0.02, 3.98, 41.39], [5.7, 2.0, 39.42], [4.56, 3.98, 38.77], [5.7, 1.99, 36.97], [4.55, 3.98, 36.28], [-0.02, 3.98, 34.34], [-1.16, 2.01, 32.31], [4.47, 3.98, 31.82], [2.27, 3.97, 51.05], [4.55, 0.01, 50.45], [6.84, 0.01, 48.46], [2.26, 3.97, 46.48], [4.56, 0.01, 45.83], [2.27, 3.98, 44.02], [4.56, 0.01, 43.37], [6.85, 0.01, 41.39], [2.27, 3.98, 39.42], [4.56, 0.01, 38.77], [2.27, 3.98, 36.97], [4.56, 0.01, 36.28], [6.85, 0.01, 34.36], [2.26, 3.98, 32.31], [4.6, 0.08, 31.82]], "relaxed_positions_A": [[3.43, 1.98, 6.55], [3.43, 1.99, 8.44], [3.43, 3.82, 9.51], [1.84, 1.07, 9.51], [5.02, 1.07, 9.51], [-1.71, 2.98, 10.87], [1.71, 2.98, 10.86], [3.43, 0.0, 10.87], [0.0, 2.13, 12.22], [1.58, 4.88, 12.22], [-1.59, 4.88, 12.22], [0.0, 3.96, 13.28], [3.43, 1.98, 13.8], [0.0, 3.96, 15.19], [3.43, 1.98, 15.71], [3.43, 3.81, 16.76], [1.85, 1.07, 16.76], [5.02, 1.07, 16.76], [5.15, 2.97, 18.13], [1.72, 2.97, 18.13], [3.43, 0.0, 18.13], [0.0, 2.13, 19.49], [1.59, 4.88, 19.49], [-1.59, 4.88, 19.49], [0.0, 3.96, 20.54], [3.43, 1.98, 21.07], [0.0, 3.96, 22.45], [3.43, 1.98, 22.97], [3.43, 3.82, 24.02], [1.84, 1.06, 24.02], [5.02, 1.06, 24.02], [5.15, 2.97, 25.37], [1.71, 2.97, 25.37], [3.43, -0.0, 25.37], [0.0, 2.13, 26.73], [1.59, 4.88, 26.73], [-1.59, 4.88, 26.73], [-0.0, 3.96, 27.79], [-0.0, 3.97, 29.68], [2.27, 0.01, 51.16], [1.12, 1.99, 50.55], [3.41, 1.99, 48.56], [2.26, 0.01, 46.58], [1.13, 1.99, 45.93], [2.27, 0.01, 44.13], [1.13, 1.99, 43.47], [3.41, 1.99, 41.5], [2.27, 0.01, 39.52], [1.13, 1.99, 38.87], [2.27, 0.01, 37.07], [1.13, 1.99, 36.41], [3.42, 1.99, 34.44], [2.27, 0.01, 32.47], [1.14, 1.97, 31.89], [5.7, 1.99, 51.16], [4.55, 3.97, 50.55], [-0.02, 3.97, 48.56], [5.7, 1.99, 46.58], [4.56, 3.98, 45.93], [5.7, 1.99, 44.13], [4.56, 3.97, 43.47], [-0.02, 3.97, 41.5], [5.7, 1.99, 39.52], [4.56, 3.98, 38.87], [5.7, 1.99, 37.07], [4.56, 3.97, 36.41], [-0.02, 3.97, 34.44], [-1.16, 1.99, 32.47], [4.53, 3.97, 31.89], [2.27, 3.97, 51.16], [4.55, 0.01, 50.55], [6.84, 0.01, 48.56], [2.26, 3.97, 46.58], [4.56, 0.01, 45.93], [2.27, 3.97, 44.13], [4.56, 0.01, 43.47], [6.85, 0.01, 41.5], [2.27, 3.98, 39.52], [4.56, 0.01, 38.87], [2.27, 3.97, 37.07], [4.56, 0.01, 36.41], [6.85, 0.01, 34.44], [2.27, 3.97, 32.47], [4.57, 0.03, 31.89]], "largest_force_eV_per_A": 0.055}, "run_times": ["structure search with the learned potential PET-MAD and D3 (84 atoms): 99 s on 16 vCPUs (AMD EPYC).", "r²SCAN+rVV10 potentials and edges of a bulk crystal in our DFT code, 2 runs (5 to 13 atoms): 5 to 12 s each on 16 vCPUs (AMD EPYC, Intel Xeon).", "HSE06 band edges of a bulk crystal in our DFT code, 2 runs (5 to 13 atoms): 8 to 12 s each on 16 vCPUs (AMD EPYC).", "r²SCAN+rVV10 relaxation of a slab in our DFT code, 3 runs (39 to 84 atoms): 49 to 957 s each on 16 vCPUs (AMD EPYC, Intel Xeon).", "r²SCAN+rVV10 single point of a slab in our DFT code, 3 runs (39 to 84 atoms): 29 to 90 s each on 16 vCPUs (AMD EPYC)."]}